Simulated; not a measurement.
{"material": "C2/c Bi₂Ti₄O₁₁(100) on R-3m Bi₂Te₂S(0001)", "family": "junctions of semiconductors and insulators", "design": {"substrate": "Bi2Te2S", "film": "Bi2Ti4O11", "fit": 1}, "method": "One abrupt interface between two stoichiometric slabs in vacuum, at 0 K, with the film strained to the substrate. Indices are on the axes of each space group's standard setting. Each crystal was relaxed beforehand in r²SCAN+rVV10 in VASP. The learned potential PET-MAD ranked its faces and endings, and with D3 chose the arrangement, and but for magnetic metals and some other magnets set the film's thinning and inner displacements and each slab's far face, which DFT holds as they are. r²SCAN+rVV10 in our DFT code (PAW, 480 eV, dipole correction) relaxed up to 6 Å on each side of the interface, and the same atoms of each slab alone, for up to three pairs of endings. The values are those of the pair with the highest work of separation less the cost of its two cuts, which is the potential's less what the bare slabs gain in DFT. Band edges are those of the unstrained bulk crystals in HSE06, plus any spin–orbit shift, lined up by the atoms' potentials in each slab's middle, and followed to the interface along any field there. The spin–orbit shifts of Bi₂Te₂S and Bi₂Ti₄O₁₁ are HSE06's own, on that build. They're how far the whole zone's edges move, against the mean potential, when the coupling is turned on.", "check_against_measurements": {"summary": "The valence offsets were compared with published measurements on 103 pairs, whatever face was measured, and the conduction offsets on 40, many of them derived from measured gaps. They were 0.91 and 0.93 eV off (root mean square). Half of the valence offsets were within 0.38 eV, but 19 missed by over 1 eV, and the worst by 3.9 eV. Sorted afterwards, those with a face that is said to be made neutral by a partly filled plane, or with a warning of a field, did no better than predicting no change, and those with a gap of over 6 eV were about 1.2 eV off. The work and the dipole are unchecked. About a fifth of the library was added after this comparison: most of its magnets, ordered alloys and semimetals, every crystal of over 24 atoms, and those with Pr, Nd or a noble gas.", "properties": {"valence offset": {"bar": "missed, with a mean error in a change of 0.92 eV, against a bar of 0.35 and 1.76 for predicting no change", "least_change_taken_as_resolved": "0.95 eV"}, "conduction offset": {"bar": "missed, with a mean error in a change of 0.70 eV, against a bar of 0.35 and 1.42 for predicting no change", "least_change_taken_as_resolved": "0.95 eV"}}}, "known_limit": "Our DFT code often warns that a k-mesh, which is shifted off Γ, lacks the crystal's symmetry. For 107 bulk crystals with that warning, the HSE06 gaps were within 0.1 eV of VASP's. Its effect on the slabs is untested.", "warnings": ["Only those faces of Bi₂Ti₄O₁₁ that have small cells were tried, so it may have one of lower energy.", "Nothing tests how far the two crystals would react in time, or whether this interface could be grown. Other faces, endings or oxygen contents can give very different values."], "caution": "Some of these results are doubtful; see the notes after them.", "substrate": {"formula": "Bi2Te2S", "space_group": "R-3m", "lattice_lengths_A": [4.259, 4.259, 30.581], "face": "(0001)", "cells_in_the_ending": 1, "outer_planes_before_relaxing": "Te, Bi at 1.8 Å", "on_the_relaxed_bare_face": "each element's outermost atom lies at a depth of 0.0 Å for Te, 1.8 Å for Bi and 3.5 Å for S", "hse06_gap_eV": 0.14, "r2scan_rvv10_gap_without_spin_orbit_coupling_eV": 0.61, "spin_orbit_coupling_included": true, "bare_ionisation_energy_eV": 5.33, "bare_electron_affinity_eV": 5.2}, "film": {"formula": "Bi2Ti4O11", "space_group": "C2/c", "lattice_lengths_A": [14.6, 3.801, 14.941], "face": "(100)", "cells_in_the_ending": 1, "outer_planes_before_relaxing": "BiO, O at 0.8 Å, O at 1.3 Å, BiO at 2.1 Å (the cut goes through a plane of Bi₂O₂, and leaves it partly filled, with BiO)", "on_the_relaxed_bare_face": "each element's outermost atom lies at a depth of 0.0 Å for O, 0.1 Å for Bi and 2.5 Å for Ti", "note": "The lattice lengths are the unstrained crystal's, and the bare levels the strained film's.", "hse06_gap_eV": 3.54, "r2scan_rvv10_gap_without_spin_orbit_coupling_eV": 2.52, "spin_orbit_coupling_included": true, "bare_ionisation_energy_eV": 6.99, "bare_electron_affinity_eV": 3.45}, "fit": "2 cells of Bi₂Ti₄O₁₁(100) on 7 of Bi₂Te₂S(0001), with [010] along [10-10], in 110.0 Å² and 309 atoms; the film is strained by −0.2% and −3.0% in the plane and +1.7% along its normal", "values": {"valence_offset_eV": -1.43, "conduction_offset_eV": 1.97, "work_of_separation_J_per_m2": 0.17, "shortest_distance_across_A": 3.19, "interface_dipole_eV": 0.22, "alignment": "straddling (type I), with the lower conduction edge in Bi₂Te₂S and the higher valence edge in Bi₂Te₂S"}, "standard_errors": {}, "definitions": {"valence_offset_eV": "The film's valence edge less the substrate's.", "conduction_offset_eV": "The film's conduction edge less the substrate's.", "work_of_separation_J_per_m2": "The energy to part the interface into two relaxed slabs, with the film still strained.", "shortest_distance_across_A": "The shortest distance between an atom of the substrate and one of the film.", "interface_dipole_eV": "How far joining raises the film's levels against the substrate's, from where a common vacuum level puts them."}, "search": ["the learned potential PET-MAD, with D3's dispersion, relaxed 32 placings, and has a work of separation of 0.18 J/m² for this one", "Bi₂Te₂S ends, before relaxing and in one cell of its face, in Te, Bi at 1.8 Å", "Bi₂Ti₄O₁₁ ends, before relaxing and in one cell of its face, in BiO, O at 0.8 Å, O at 1.3 Å, BiO at 2.1 Å (the cut goes through a plane of Bi₂O₂, and leaves it partly filled, with BiO)"], "other_endings": [], "bonding": "shortest distance across 3.19 Å (O–Te, the film's atom first); contacts within 1.17 times their covalent radii and 0.7 Å of both atoms' shortest: none", "structure": {"cell_A": [[0.0, 7.377, 0.0], [-14.907, -3.689, 0.0], [0.0, 0.0, 69.12]], "symbols": "Te Bi S Bi Te Te Bi S Bi Te Te Bi S Bi Te Te Bi S Bi Te Te Bi S Bi Te Te Bi S Bi Te Te Bi S Bi Te Te Bi S Bi Te Te Bi S Bi Te Te Bi S Bi Te Te Bi S Bi Te Te Bi S Bi Te Te Bi S Bi Te Te Bi S Bi Te Te Bi S Bi Te Te Bi S Bi Te Te Bi S Bi Te Te Bi S Bi Te Te Bi S Bi Te Te Bi S Bi Te Te Bi S Bi Te Bi O O O O Bi Ti Ti O O O O Ti Ti O O O O O O Ti Ti O O O O Ti Ti Bi Bi O O O O O O O O Bi Bi Ti Ti O O O O Ti Ti O O O O O O Ti Ti O O O O Ti Ti Bi Bi O O O O O O O O Bi Bi Ti Ti O O O O Ti Ti O O O O O O Ti Ti O O O O Ti Ti Bi O O O O Bi Bi O O O O Bi Ti Ti O O O O Ti Ti O O O O O O Ti Ti O O O O Ti Ti Bi Bi O O O O O O O O Bi Bi Ti Ti O O O O Ti Ti O O O O O O Ti Ti O O O O Ti Ti Bi Bi O O O O O O O O Bi Bi Ti Ti O O O O Ti Ti O O O O O O Ti Ti O O O O Ti Ti Bi O O O O Bi", "substrate_atoms": 105, "positions_from_the_learned_potential_A": [[-10.64, 3.69, 7.42], [-10.64, 1.24, 9.19], [-12.77, 2.46, 10.94], [-10.65, 3.69, 12.66], [-10.65, 1.23, 14.44], [-12.78, 2.46, 17.62], [-12.78, 0.0, 19.39], [-10.65, 1.23, 21.12], [-12.78, 2.46, 22.85], [-12.78, 0.0, 24.63], [-10.65, 1.23, 27.81], [-12.78, 2.46, 29.59], [-12.78, -0.01, 31.33], [-10.68, 1.22, 33.11], [-12.8, 2.44, 34.89], [-6.38, 3.69, 7.42], [-6.38, 1.24, 9.19], [-8.51, 2.46, 10.94], [-6.39, 3.69, 12.66], [-6.39, 1.23, 14.44], [-8.52, 2.46, 17.62], [-8.52, 0.0, 19.39], [-6.39, 1.23, 21.12], [-8.52, 2.46, 22.85], [-8.52, 0.0, 24.63], [-6.39, 1.23, 27.81], [-8.52, 2.46, 29.59], [-8.55, -0.02, 31.31], [-6.45, 1.21, 33.03], [-8.52, 2.44, 34.86], [-8.51, 0.0, 7.42], [-8.51, 4.92, 9.19], [-10.64, -1.23, 10.94], [-8.52, -0.0, 12.66], [-8.52, 4.92, 14.44], [-10.65, -1.23, 17.62], [-10.65, 3.69, 19.39], [-8.52, 4.92, 21.12], [-10.65, -1.23, 22.85], [-10.65, 3.69, 24.63], [-8.52, 4.92, 27.81], [-10.65, -1.23, 29.59], [-10.65, 3.67, 31.33], [-8.56, 4.88, 33.07], [-10.66, -1.24, 34.87], [-2.12, 3.69, 7.42], [-2.12, 1.24, 9.19], [-4.25, 2.46, 10.94], [-2.13, 3.69, 12.66], [-2.13, 1.23, 14.44], [-4.26, 2.46, 17.62], [-4.26, 0.0, 19.39], [-2.13, 1.23, 21.12], [-4.26, 2.46, 22.85], [-4.26, 0.0, 24.63], [-2.13, 1.23, 27.81], [-4.26, 2.46, 29.59], [-4.27, 0.01, 31.29], [-2.06, 1.18, 33.03], [-4.26, 2.44, 34.69], [-4.25, 0.0, 7.42], [-4.25, 4.92, 9.19], [-6.38, -1.23, 10.94], [-4.26, -0.0, 12.66], [-4.26, 4.92, 14.44], [-6.39, -1.23, 17.62], [-6.39, 3.69, 19.39], [-4.26, 4.92, 21.12], [-6.39, -1.23, 22.85], [-6.39, 3.69, 24.63], [-4.26, 4.92, 27.81], [-6.39, -1.23, 29.59], [-6.41, 3.69, 31.3], [-4.26, 4.96, 33.01], [-6.4, -1.24, 34.8], [-12.77, 0.0, 7.42], [-12.77, -2.45, 9.19], [-14.9, -1.23, 10.94], [-12.78, -0.0, 12.66], [-12.78, -2.46, 14.44], [-0.0, 2.46, 17.62], [-14.91, -3.69, 19.39], [-12.78, -2.46, 21.12], [-0.0, 2.46, 22.85], [-14.91, -3.69, 24.63], [-12.78, -2.46, 27.81], [-14.91, -1.23, 29.59], [-14.88, 3.68, 31.31], [-12.81, -2.47, 33.13], [-0.03, 2.44, 34.89], [-14.9, -3.69, 7.42], [-14.9, 1.24, 9.19], [-2.12, 6.15, 10.94], [-0.0, 7.38, 12.66], [-14.91, 1.23, 14.44], [-2.13, 6.15, 17.62], [-2.13, 3.69, 19.39], [-0.0, 4.92, 21.12], [-2.13, 6.15, 22.85], [-2.13, 3.69, 24.63], [-0.0, 4.92, 27.81], [-2.13, 6.15, 29.59], [-2.12, 3.72, 31.29], [-14.9, 1.18, 33.09], [-2.12, 6.16, 34.81], [-7.64, -1.88, 61.59], [-9.07, -0.19, 61.7], [-6.19, -0.25, 60.9], [-11.57, -2.06, 60.46], [-8.61, -2.04, 59.72], [-10.12, -0.12, 59.87], [-12.93, -2.04, 59.23], [-5.71, 3.47, 59.14], [-5.95, 1.62, 58.91], [-13.46, -0.2, 59.34], [-14.88, -2.05, 58.39], [-7.38, -0.22, 58.15], [-7.6, 5.32, 57.76], [-0.07, 3.48, 57.82], [-11.93, -2.05, 57.77], [-4.15, 3.47, 58.15], [-9.31, -2.1, 57.07], [-1.7, 3.5, 57.01], [-14.02, -0.21, 56.33], [-6.76, 5.32, 56.18], [-3.46, 3.47, 56.5], [-10.91, -2.06, 56.24], [-11.08, -0.22, 55.83], [-3.72, 1.63, 56.02], [-5.09, 3.48, 55.01], [-12.54, -2.07, 55.01], [-12.87, -0.22, 54.87], [-5.41, 1.65, 54.87], [-8.34, -0.06, 54.43], [-0.89, 1.49, 54.43], [-2.31, 3.44, 54.32], [-9.77, -2.04, 54.33], [-14.39, -0.21, 53.65], [-6.93, 5.28, 53.65], [-11.9, -0.24, 53.07], [-4.45, 1.65, 53.07], [-9.06, -0.19, 52.38], [-1.61, 1.6, 52.38], [-3.04, 3.32, 52.28], [-10.5, -1.92, 52.28], [-13.42, -0.22, 51.85], [-5.98, 1.59, 51.85], [-6.29, -0.24, 51.71], [-13.75, -2.07, 51.71], [-0.29, 3.45, 50.85], [-7.74, 5.29, 50.84], [-7.94, -0.24, 50.42], [-0.49, 1.6, 50.42], [-12.18, -0.22, 50.46], [-4.73, 1.63, 50.45], [-9.61, -0.29, 49.64], [-2.16, 1.66, 49.65], [-14.5, -2.08, 48.85], [-7.04, -0.23, 48.85], [-3.84, 1.64, 48.88], [-11.29, -0.2, 48.88], [-11.48, -2.06, 48.46], [-4.02, 3.48, 48.45], [-5.48, 1.64, 47.6], [-12.93, -0.22, 47.6], [-13.26, -2.07, 47.45], [-5.8, 3.5, 47.45], [-8.74, -1.9, 47.02], [-1.28, 3.34, 47.02], [-2.7, 1.59, 46.91], [-10.17, -0.19, 46.92], [-14.78, -2.05, 46.24], [-7.32, -0.26, 46.23], [-12.29, -2.08, 45.65], [-4.84, 3.5, 45.65], [-9.46, -2.04, 44.97], [-2.0, 3.44, 44.97], [-3.44, 1.48, 44.86], [-10.89, -0.07, 44.87], [-13.82, -2.07, 44.44], [-6.37, -0.26, 44.43], [-6.7, 5.3, 44.2], [-14.12, -0.22, 44.34], [-0.68, 1.61, 43.47], [-8.04, -0.23, 43.23], [-8.33, 5.29, 42.81], [-0.86, 3.46, 43.09], [-12.68, -2.08, 42.96], [-5.1, 3.5, 43.06], [-10.09, -2.09, 42.3], [-2.51, 3.5, 42.37], [-14.82, -0.24, 41.51], [-7.63, 5.19, 41.16], [-4.13, 3.47, 41.54], [-11.71, -2.08, 41.48], [-11.81, -0.25, 40.91], [-4.42, 1.62, 41.2], [-5.68, 3.47, 40.12], [-13.24, -2.08, 39.96], [-13.76, -0.24, 40.07], [-6.09, 1.6, 40.19], [-1.65, 1.59, 39.41], [-3.02, 3.41, 39.75], [-0.18, 3.5, 38.82], [-5.68, 1.37, 38.42], [-2.76, 1.76, 37.62], [-4.2, 3.45, 37.94], [-7.64, 1.81, 61.59], [-9.07, 3.5, 61.7], [-6.19, 3.44, 60.9], [-11.57, 1.63, 60.46], [-8.61, 1.65, 59.72], [-10.12, 3.57, 59.87], [-12.93, 1.64, 59.23], [-5.71, -0.22, 59.14], [-5.95, 5.31, 58.91], [-13.46, 3.48, 59.34], [-14.88, 1.64, 58.39], [-7.38, 3.47, 58.15], [-7.6, 1.63, 57.76], [-0.07, 7.17, 57.82], [-11.93, 1.64, 57.77], [-4.15, -0.22, 58.15], [-9.31, 1.58, 57.07], [-1.7, -0.19, 57.01], [-14.02, 3.48, 56.33], [-6.76, 1.63, 56.18], [-3.46, -0.22, 56.5], [-10.91, 1.63, 56.24], [-11.08, 3.47, 55.83], [-3.72, 5.32, 56.02], [-5.09, -0.21, 55.01], [-12.54, 1.62, 55.01], [-12.87, 3.46, 54.87], [-5.41, 5.34, 54.87], [-8.34, 3.63, 54.43], [-0.89, 5.18, 54.43], [-2.31, -0.25, 54.32], [-9.77, 1.65, 54.33], [-14.39, 3.48, 53.65], [-6.93, 1.59, 53.65], [-11.9, 3.45, 53.07], [-4.45, 5.34, 53.07], [-9.06, 3.5, 52.38], [-1.61, 5.28, 52.38], [-3.04, -0.37, 52.28], [-10.5, 1.77, 52.28], [-13.42, 3.47, 51.85], [-5.98, 5.28, 51.85], [-6.29, 3.45, 51.71], [-13.75, 1.62, 51.71], [-0.29, 7.14, 50.85], [-7.74, 1.6, 50.84], [-7.94, 3.45, 50.42], [-0.49, 5.29, 50.42], [-12.18, 3.47, 50.46], [-4.73, 5.32, 50.45], [-9.61, 3.4, 49.64], [-2.16, 5.35, 49.65], [-14.5, 1.61, 48.85], [-7.04, 3.46, 48.85], [-3.84, 5.33, 48.88], [-11.29, 3.49, 48.88], [-11.48, 1.63, 48.46], [-4.02, -0.21, 48.45], [-5.48, 5.33, 47.6], [-12.93, 3.46, 47.6], [-13.26, 1.62, 47.45], [-5.8, -0.19, 47.45], [-8.74, 1.79, 47.02], [-1.28, 7.03, 47.02], [-2.7, 5.28, 46.91], [-10.17, 3.5, 46.92], [-14.78, 1.64, 46.24], [-7.32, 3.43, 46.23], [-12.29, 1.6, 45.65], [-4.84, -0.19, 45.65], [-9.46, 1.65, 44.97], [-2.0, -0.25, 44.97], [-3.44, 5.16, 44.86], [-10.89, 3.62, 44.87], [-13.82, 1.62, 44.44], [-6.37, 3.43, 44.43], [-6.67, 1.6, 44.18], [-14.11, 3.46, 44.33], [-0.68, 5.31, 43.48], [-8.12, 3.46, 43.35], [-8.33, 1.63, 42.81], [-0.85, 7.14, 43.05], [-12.68, 1.6, 42.96], [-4.95, -0.26, 43.18], [-10.09, 1.57, 42.29], [-2.44, -0.19, 42.22], [-14.76, 3.44, 41.51], [-7.64, 1.75, 41.15], [-4.17, -0.23, 41.57], [-11.71, 1.6, 41.48], [-11.8, 3.45, 40.9], [-4.38, 5.31, 41.12], [-5.91, -0.22, 40.59], [-13.21, 1.6, 39.97], [-13.75, 3.44, 40.05], [-6.08, 5.33, 40.18], [-1.64, 5.29, 39.45], [-3.18, -0.19, 39.56], [-0.15, 7.09, 38.78], [-5.71, 5.58, 38.42], [-2.78, 5.16, 37.68], [-4.28, -0.22, 37.72]], "relaxed_positions_A": [[-10.64, 3.69, 7.42], [-10.64, 1.24, 9.19], [-12.77, 2.46, 10.94], [-10.65, 3.69, 12.66], [-10.65, 1.23, 14.44], [-12.78, 2.46, 17.62], [-12.78, 0.0, 19.39], [-10.65, 1.23, 21.12], [-12.78, 2.46, 22.85], [-12.78, 0.0, 24.63], [-10.65, 1.23, 27.81], [-12.78, 2.46, 29.59], [-12.77, -0.02, 31.34], [-10.67, 1.22, 33.1], [-12.8, 2.44, 34.88], [-6.38, 3.69, 7.42], [-6.38, 1.24, 9.19], [-8.51, 2.46, 10.94], [-6.39, 3.69, 12.66], [-6.39, 1.23, 14.44], [-8.52, 2.46, 17.62], [-8.52, 0.0, 19.39], [-6.39, 1.23, 21.12], [-8.52, 2.46, 22.85], [-8.52, 0.0, 24.63], [-6.39, 1.23, 27.81], [-8.52, 2.46, 29.59], [-8.54, -0.02, 31.32], [-6.45, 1.21, 33.01], [-8.51, 2.44, 34.85], [-8.51, 0.0, 7.42], [-8.51, 4.92, 9.19], [-10.64, -1.23, 10.94], [-8.52, 0.0, 12.66], [-8.52, 4.92, 14.44], [-10.65, -1.23, 17.62], [-10.65, 3.69, 19.39], [-8.52, 4.92, 21.12], [-10.65, -1.23, 22.85], [-10.65, 3.69, 24.63], [-8.52, 4.92, 27.81], [-10.65, -1.23, 29.59], [-10.65, 3.67, 31.34], [-8.56, 4.89, 33.06], [-10.65, -1.25, 34.86], [-2.12, 3.69, 7.42], [-2.12, 1.24, 9.19], [-4.25, 2.46, 10.94], [-2.13, 3.69, 12.66], [-2.13, 1.23, 14.44], [-4.26, 2.46, 17.62], [-4.26, 0.0, 19.39], [-2.13, 1.23, 21.12], [-4.26, 2.46, 22.85], [-4.26, 0.0, 24.63], [-2.13, 1.23, 27.81], [-4.26, 2.46, 29.59], [-4.27, -0.0, 31.3], [-2.06, 1.19, 33.02], [-4.26, 2.43, 34.69], [-4.25, 0.0, 7.42], [-4.25, 4.92, 9.19], [-6.38, -1.23, 10.94], [-4.26, 0.0, 12.66], [-4.26, 4.92, 14.44], [-6.39, -1.23, 17.62], [-6.39, 3.69, 19.39], [-4.26, 4.92, 21.12], [-6.39, -1.23, 22.85], [-6.39, 3.69, 24.63], [-4.26, 4.92, 27.81], [-6.39, -1.23, 29.59], [-6.41, 3.69, 31.32], [-4.25, 4.95, 33.0], [-6.4, -1.25, 34.8], [-12.77, 0.0, 7.42], [-12.77, -2.45, 9.19], [-14.9, -1.23, 10.94], [-12.78, 0.0, 12.66], [-12.78, -2.46, 14.44], [0.0, 2.46, 17.62], [-14.91, -3.69, 19.39], [-12.78, -2.46, 21.12], [0.0, 2.46, 22.85], [-14.91, -3.69, 24.63], [-12.78, -2.46, 27.81], [-14.91, -1.23, 29.59], [-14.88, 3.67, 31.32], [-12.79, -2.47, 33.12], [-0.03, 2.44, 34.87], [-14.9, -3.69, 7.42], [-14.9, 1.24, 9.19], [-2.12, 6.15, 10.94], [0.0, 7.38, 12.66], [-14.91, 1.23, 14.44], [-2.13, 6.15, 17.62], [-2.13, 3.69, 19.39], [0.0, 4.92, 21.12], [-2.13, 6.15, 22.85], [-2.13, 3.69, 24.63], [0.0, 4.92, 27.81], [-2.13, 6.15, 29.59], [-2.12, 3.71, 31.3], [-14.88, 1.19, 33.07], [-2.1, 6.15, 34.79], [-7.64, -1.88, 61.6], [-9.07, -0.19, 61.7], [-6.19, -0.24, 60.9], [-11.57, -2.06, 60.46], [-8.61, -2.04, 59.72], [-10.12, -0.12, 59.87], [-12.93, -2.04, 59.23], [-5.71, 3.47, 59.14], [-5.95, 1.63, 58.91], [-13.46, -0.2, 59.34], [-14.88, -2.05, 58.39], [-7.38, -0.22, 58.15], [-7.6, 5.32, 57.76], [-0.07, 3.48, 57.82], [-11.92, -2.05, 57.77], [-4.14, 3.47, 58.15], [-9.3, -2.1, 57.07], [-1.69, 3.5, 57.01], [-14.01, -0.21, 56.34], [-6.76, 5.32, 56.18], [-3.46, 3.47, 56.5], [-10.91, -2.05, 56.24], [-11.08, -0.21, 55.83], [-3.72, 1.63, 56.02], [-5.09, 3.49, 55.02], [-12.54, -2.06, 55.02], [-12.87, -0.22, 54.87], [-5.4, 1.66, 54.87], [-8.34, -0.05, 54.44], [-0.89, 1.5, 54.44], [-2.31, 3.44, 54.33], [-9.77, -2.03, 54.34], [-14.38, -0.21, 53.66], [-6.92, 5.28, 53.65], [-11.9, -0.24, 53.07], [-4.45, 1.66, 53.07], [-9.06, -0.19, 52.39], [-1.61, 1.6, 52.39], [-3.04, 3.32, 52.28], [-10.49, -1.91, 52.29], [-13.42, -0.22, 51.85], [-5.97, 1.59, 51.85], [-6.29, -0.24, 51.71], [-13.75, -2.06, 51.72], [-0.29, 3.46, 50.85], [-7.74, 5.29, 50.85], [-7.94, -0.24, 50.42], [-0.48, 1.61, 50.43], [-12.18, -0.21, 50.46], [-4.73, 1.63, 50.46], [-9.61, -0.28, 49.65], [-2.16, 1.66, 49.65], [-14.49, -2.07, 48.86], [-7.04, -0.23, 48.85], [-3.84, 1.64, 48.89], [-11.29, -0.2, 48.89], [-11.48, -2.05, 48.46], [-4.02, 3.48, 48.46], [-5.48, 1.64, 47.6], [-12.93, -0.22, 47.6], [-13.26, -2.06, 47.46], [-5.8, 3.5, 47.45], [-8.73, -1.9, 47.02], [-1.28, 3.34, 47.02], [-2.7, 1.6, 46.91], [-10.17, -0.19, 46.92], [-14.78, -2.05, 46.24], [-7.32, -0.25, 46.24], [-12.29, -2.08, 45.66], [-4.84, 3.5, 45.65], [-9.46, -2.03, 44.97], [-2.0, 3.44, 44.97], [-3.43, 1.48, 44.87], [-10.89, -0.07, 44.87], [-13.81, -2.06, 44.44], [-6.37, -0.25, 44.44], [-6.7, 5.3, 44.22], [-14.12, -0.22, 44.34], [-0.68, 1.61, 43.47], [-8.05, -0.22, 43.25], [-8.33, 5.29, 42.83], [-0.86, 3.46, 43.09], [-12.68, -2.08, 42.96], [-5.1, 3.52, 43.06], [-10.09, -2.08, 42.3], [-2.52, 3.5, 42.37], [-14.8, -0.23, 41.52], [-7.62, 5.16, 41.18], [-4.14, 3.47, 41.54], [-11.71, -2.08, 41.48], [-11.81, -0.25, 40.91], [-4.46, 1.63, 41.22], [-5.67, 3.47, 40.07], [-13.24, -2.08, 39.94], [-13.76, -0.24, 40.07], [-6.09, 1.59, 40.19], [-1.68, 1.58, 39.42], [-3.02, 3.37, 39.77], [-0.2, 3.55, 38.84], [-5.66, 1.34, 38.43], [-2.75, 1.76, 37.63], [-4.21, 3.44, 37.94], [-7.64, 1.81, 61.6], [-9.07, 3.5, 61.7], [-6.19, 3.45, 60.9], [-11.57, 1.63, 60.46], [-8.61, 1.65, 59.72], [-10.12, 3.57, 59.87], [-12.93, 1.65, 59.23], [-5.71, -0.22, 59.14], [-5.95, 5.31, 58.91], [-13.46, 3.49, 59.34], [-14.88, 1.64, 58.39], [-7.38, 3.47, 58.15], [-7.6, 1.63, 57.76], [-0.07, 7.17, 57.82], [-11.92, 1.64, 57.77], [-4.14, -0.22, 58.15], [-9.3, 1.59, 57.07], [-1.69, -0.19, 57.01], [-14.01, 3.48, 56.34], [-6.76, 1.63, 56.18], [-3.46, -0.21, 56.5], [-10.91, 1.64, 56.24], [-11.08, 3.48, 55.83], [-3.72, 5.32, 56.02], [-5.09, -0.2, 55.02], [-12.54, 1.62, 55.02], [-12.87, 3.47, 54.87], [-5.4, 5.35, 54.87], [-8.34, 3.63, 54.44], [-0.89, 5.19, 54.44], [-2.31, -0.25, 54.33], [-9.77, 1.66, 54.34], [-14.38, 3.48, 53.66], [-6.92, 1.59, 53.65], [-11.9, 3.45, 53.07], [-4.45, 5.34, 53.07], [-9.06, 3.5, 52.39], [-1.61, 5.29, 52.39], [-3.04, -0.37, 52.28], [-10.49, 1.78, 52.29], [-13.42, 3.47, 51.85], [-5.97, 5.28, 51.85], [-6.29, 3.45, 51.71], [-13.75, 1.62, 51.72], [-0.29, 7.15, 50.85], [-7.74, 1.61, 50.85], [-7.94, 3.45, 50.42], [-0.48, 5.29, 50.43], [-12.18, 3.47, 50.46], [-4.73, 5.32, 50.46], [-9.61, 3.4, 49.65], [-2.16, 5.35, 49.65], [-14.49, 1.62, 48.86], [-7.04, 3.46, 48.85], [-3.84, 5.33, 48.89], [-11.29, 3.49, 48.89], [-11.48, 1.63, 48.46], [-4.02, -0.21, 48.46], [-5.48, 5.33, 47.6], [-12.93, 3.47, 47.6], [-13.26, 1.62, 47.46], [-5.8, -0.19, 47.45], [-8.73, 1.79, 47.02], [-1.28, 7.03, 47.02], [-2.7, 5.29, 46.91], [-10.17, 3.5, 46.92], [-14.78, 1.64, 46.24], [-7.32, 3.44, 46.24], [-12.29, 1.61, 45.66], [-4.84, -0.19, 45.65], [-9.46, 1.66, 44.97], [-2.0, -0.24, 44.97], [-3.43, 5.17, 44.87], [-10.89, 3.62, 44.87], [-13.81, 1.63, 44.44], [-6.37, 3.44, 44.44], [-6.66, 1.6, 44.18], [-14.11, 3.47, 44.34], [-0.68, 5.31, 43.48], [-8.13, 3.46, 43.38], [-8.34, 1.64, 42.82], [-0.85, 7.15, 43.05], [-12.67, 1.6, 42.97], [-4.94, -0.28, 43.19], [-10.09, 1.57, 42.29], [-2.44, -0.18, 42.21], [-14.74, 3.44, 41.52], [-7.64, 1.78, 41.17], [-4.18, -0.23, 41.57], [-11.72, 1.61, 41.47], [-11.8, 3.45, 40.9], [-4.37, 5.31, 41.09], [-5.93, -0.22, 40.61], [-13.19, 1.6, 39.98], [-13.74, 3.44, 40.04], [-6.08, 5.34, 40.17], [-1.64, 5.28, 39.48], [-3.2, -0.16, 39.57], [-0.17, 7.04, 38.8], [-5.71, 5.62, 38.42], [-2.8, 5.15, 37.74], [-4.27, -0.22, 37.69]], "largest_force_eV_per_A": 0.069}, "notes_on_the_results": {"warnings": ["Spin–orbit coupling may close or invert Bi₂Te₂S's gap, so its edges may be out by a few tenths of an eV.", "Bi₂Ti₄O₁₁'s bare levels, and so the dipole, are those of its partly filled plane, and may be far from a real surface's. So may the line-up, where the crystals hardly bond.", "The comparison with measurements had no search of the whole zone, and took every spin–orbit shift from r²SCAN, so it doesn't test how the edges of Bi₂Te₂S and Bi₂Ti₄O₁₁ are found here."]}, "run_times": ["structure search with the learned potential PET-MAD and D3 (309 atoms): 891 s on 16 vCPUs (Intel Xeon).", "r²SCAN+rVV10 potentials and edges of a bulk crystal in our DFT code, 2 runs (5 to 34 atoms): 14 to 15 s each on 16 vCPUs (AMD EPYC).", "HSE06 band edges of a bulk crystal in our DFT code (5 atoms): 16 s on 16 vCPUs (AMD EPYC).", "HSE06 band edges of a bulk crystal in our DFT code (34 atoms): 14 s on 60 vCPUs (AMD EPYC).", "r²SCAN+rVV10 relaxation of a slab in our DFT code, 3 runs (105 to 309 atoms): 85 to 2,112 s each on 16 vCPUs (Intel Xeon).", "r²SCAN+rVV10 single point of a slab in our DFT code (309 atoms): 822 s on 60 vCPUs (Intel Xeon).", "r²SCAN+rVV10 single point of a slab in our DFT code, 2 runs (105 to 204 atoms): 196 to 423 s each on 16 vCPUs (Intel Xeon).", "HSE06 band edges of Bi₂Te₂S, at listed points and over the zone, in our DFT code (5 atoms): 21 s on 16 vCPUs (Intel Xeon).", "HSE06 band edges of Bi₂Te₂S over the zone, without and with spin–orbit coupling, each started from r²SCAN, in our DFT code (5 atoms): 418 s on 16 vCPUs (Intel Xeon).", "HSE06 band edges of Bi₂Ti₄O₁₁, at listed points and over the zone, in our DFT code (34 atoms): 39 s on 16 vCPUs (AMD EPYC).", "HSE06 band edges of Bi₂Ti₄O₁₁ over the zone, without and with spin–orbit coupling, each started from r²SCAN, in our DFT code (34 atoms): 3,429 s on 16 vCPUs (Intel Xeon)."]}